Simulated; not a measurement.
{"material": "Pmmn TaNi₃(010) on F-43m CdS(110)", "family": "metals on semiconductors and insulators", "design": {"substrate": "CdS F-43m", "film": "TaNi3", "fit": 1}, "method": "One abrupt interface between two stoichiometric slabs in vacuum, at 0 K, with the film strained to the substrate. Indices are on the axes of each space group's standard setting. Each crystal was relaxed beforehand in r²SCAN+rVV10 in VASP. The learned potential PET-MAD ranked its faces and endings, and with D3 chose the arrangement, and but for magnetic metals and some other magnets set the film's thinning and inner displacements and each slab's far face, which DFT holds as they are. r²SCAN+rVV10 in our DFT code (PAW, 480 eV, dipole correction) relaxed up to 6 Å on each side of the interface, and the same atoms of each slab alone, for up to three pairs of endings. The values are those of the pair with the highest work of separation less the cost of its two cuts, which is the potential's less what the bare slabs gain in DFT. Band edges are those of the unstrained bulk crystals in HSE06, plus any spin–orbit shift from r²SCAN in VASP, lined up by the atoms' potentials in each slab's middle, and followed to the interface along any field there.", "check_against_measurements": {"summary": "The barriers were compared with published measurements on 249 pairs, whatever face was measured and with a pair's two barriers related by its measured gap, and were 0.45 eV off for electrons and 0.53 for holes (root mean square), with the largest misses on wide gaps. Their differences between two substrates under one metal beat predicting none, though for electrons only narrowly without the gaps of over 5 eV, but those between two metals on one substrate didn't: they were 0.44 eV off against 0.38, though 70% of those measured at 0.2 eV or more had the right sign. The works were compared with those of 62 pairs, mostly from liquid drops on ceramics or glass and then raised by 28% (the median by which the solid metals' calculated surface energies exceed their liquids' measured surface tensions), and were 0.76 J/m² too high on average, most of all on nitrides, SiC and diamond, and their differences were worse than predicting none (1.04 against 0.54 J/m²). The dipole is unchecked. Where two metals' barriers were calculated to differ by 0.65 eV or more, the measured difference was typically a third of that, so a ranking of metals is the calculation's, and may not hold in real contacts. The 25 electron barriers that were calculated at 0.6 eV or less, with 1.5 eV or more for holes, were 0.5 eV too low on average. About a fifth of the library was added after this comparison: most of its magnets, ordered alloys and semimetals, every crystal of over 24 atoms, and those with Pr, Nd or a noble gas. Eleven electron barriers with those metals, seven of them Cr's, were then 0.77 eV off, or 0.43 without Cr on BN, which was 2.2 eV too low. Three more were stopped unfinished.", "properties": {"electron barrier": {"bar": "missed, with an error in a change of substrate of 0.63 eV, against a bar of 0.40 and 1.31 for predicting no change", "least_change_taken_as_resolved": "0.65 eV"}, "hole barrier": {"bar": "missed, with an error in a change of substrate of 0.80 eV, against a bar of 0.40 and 1.71 for predicting no change", "least_change_taken_as_resolved": "0.8 eV"}}, "failed": {"a barrier's change between two metals on one substrate": "an error of 0.44 eV, against a bar of 0.40 and 0.38 for predicting no change", "work of separation": "an error in a change of 1.04 J/m², against a bar of 0.45 and 0.54 for predicting no change"}}, "warnings": ["Nothing tests whether the two crystals would react, or whether this interface could be grown. Other faces, endings or oxygen contents can give very different values."], "caution": "Some of these results are doubtful; see the notes after them.", "substrate": {"formula": "CdS", "space_group": "F-43m", "lattice_lengths_A": [5.862, 5.862, 5.862], "face": "(110)", "cells_in_the_ending": 1, "outer_planes_before_relaxing": "CdS, CdS at 2.1 Å", "hse06_gap_eV": 2.11, "r2scan_rvv10_gap_without_spin_orbit_coupling_eV": 1.5, "spin_orbit_coupling_included": true, "bare_ionisation_energy_eV": 6.69, "bare_electron_affinity_eV": 4.58}, "film": {"formula": "TaNi3", "space_group": "Pmmn", "lattice_lengths_A": [4.198, 5.043, 4.493], "face": "(010)", "cells_in_the_ending": 1, "outer_planes_before_relaxing": "Ni₂, TaNi at 1.3 Å, Ni₂ at 2.5 Å", "note": "The lattice lengths are the unstrained crystal's, and the bare levels the strained film's.", "bare_work_function_eV": 4.82}, "fit": "4 cells of TaNi₃(010) on 3 of CdS(110), with [100] along [1-10], in 72.9 Å² and 146 atoms; the film is strained by −1.3% and −2.1% in the plane and +1.6% along its normal", "values": {"electron_barrier_eV": 0.0, "hole_barrier_eV": 2.11, "work_of_separation_J_per_m2": 2.25, "shortest_distance_across_A": 2.17, "interface_dipole_eV": 0.23}, "standard_errors": {"electron_barrier_eV": 0.2, "hole_barrier_eV": 0.2, "interface_dipole_eV": 0.2}, "definitions": {"electron_barrier_eV": "The substrate's conduction edge less the Fermi level.", "hole_barrier_eV": "The Fermi level less the substrate's valence edge.", "work_of_separation_J_per_m2": "The energy to part the interface into two relaxed slabs, with the film still strained.", "shortest_distance_across_A": "The shortest distance between an atom of the substrate and one of the film.", "interface_dipole_eV": "How far joining raises the film's levels against the substrate's, from where a common vacuum level puts them.", "standard_errors": "Rough allowances for tied endings, a field in a slab, charge in r²SCAN's bands or a semimetal's gap on the k-mesh. They aren't statistical, and leave out the method's own error."}, "search": ["the learned potential PET-MAD, with D3's dispersion, relaxed 48 placings of 3 pairs of endings, and has a work of separation of 2.33 J/m² for this one", "CdS ends, before relaxing and in one cell of its face, in CdS, CdS at 2.1 Å", "TaNi₃ ends, before relaxing and in one cell of its face, in Ni₂, TaNi at 1.3 Å, Ni₂ at 2.5 Å"], "other_endings": ["in the same DFT with TaNi₃ ending in Ni, TaNi at 1.3 Å, Ni₂ at 2.5 Å, which ranks 0.28 J/m² behind: electron barrier 0.07 eV, hole barrier 2.04 eV, dipole −0.18 eV and work of separation 2.23 J/m² (its joined cell's furthest atom, of Cd, moved 2.08 Å; less sure, for charge in r²SCAN's own bands and a rearranged joined cell)", "in the same DFT with TaNi₃ ending in TaNi, Ni₂ at 1.3 Å, TaNi at 2.5 Å, which ranks 0.34 J/m² behind: electron barrier −0.02 eV, hole barrier 2.13 eV, dipole −0.70 eV and work of separation 1.91 J/m² (its joined cell's furthest atom, of Cd, moved 1.78 Å; less sure, for charge in r²SCAN's own bands, a negative barrier and a rearranged joined cell)"], "bonding": "shortest distance across 2.17 Å (Ni–S, the film's atom first); contacts within 1.17 times their covalent radii and 0.7 Å of both atoms' shortest: Ni–S 13.7 per nm² at 2.17–2.45 Å, Ni–Cd 19.2 per nm² at 2.55–2.88 Å, Ta–S 1.4 per nm² at 2.63 Å, Ta–Cd 1.4 per nm² at 2.86 Å", "structure": {"cell_A": [[4.145, 0.0, 0.0], [0.0, 17.586, 0.0], [0.0, 0.0, 48.0]], "symbols": "Cd S Cd S Cd S Cd S Cd S Cd S Cd S Cd S Cd S Cd S Cd S Cd S Cd S Cd S Cd S Cd S Cd S Cd S Cd S Cd S Cd S Cd S Cd S Cd S Cd S Cd S Cd S Cd S Cd S Cd S Cd S Cd S Cd S Ta Ni Ni Ni Ta Ni Ni Ni Ta Ni Ni Ni Ta Ni Ni Ni Ta Ni Ni Ni Ta Ni Ni Ni Ta Ni Ni Ni Ta Ni Ni Ni Ta Ni Ni Ni Ta Ni Ni Ni Ta Ni Ni Ni Ta Ni Ni Ni Ta Ni Ni Ni Ta Ni Ni Ni Ta Ni Ni Ni Ta Ni Ni Ni Ta Ni Ni Ni Ta Ni Ni Ni Ta Ni Ni Ni Ta Ni Ni Ni", "substrate_atoms": 66, "positions_from_the_learned_potential_A": [[0.01, 0.44, 7.73], [2.08, 1.59, 7.08], [2.08, 2.96, 9.17], [0.01, 4.42, 9.34], [0.0, 0.05, 11.41], [2.08, 1.51, 11.31], [2.07, 2.93, 13.42], [0.0, 4.4, 13.42], [0.0, 0.0, 15.49], [2.07, 1.47, 15.49], [2.07, 2.93, 17.56], [0.0, 4.4, 17.56], [0.0, 0.0, 19.64], [2.07, 1.47, 19.64], [2.07, 2.93, 21.71], [0.0, 4.4, 21.71], [0.0, 17.54, 23.77], [2.08, 1.41, 23.75], [2.41, 3.0, 25.61], [0.32, 4.4, 25.68], [0.64, 0.08, 27.92], [2.69, 2.24, 28.16], [0.01, 6.3, 7.73], [2.08, 7.45, 7.08], [2.08, 8.83, 9.17], [0.01, 10.28, 9.34], [0.0, 5.91, 11.41], [2.08, 7.37, 11.31], [2.07, 8.79, 13.42], [0.0, 10.26, 13.42], [0.0, 5.86, 15.49], [2.07, 7.33, 15.49], [2.07, 8.79, 17.56], [0.0, 10.26, 17.56], [0.0, 5.86, 19.64], [2.07, 7.33, 19.64], [2.07, 8.79, 21.71], [0.0, 10.26, 21.71], [0.02, 5.92, 23.69], [2.1, 7.32, 23.74], [1.92, 8.68, 25.82], [4.03, 10.16, 25.69], [0.51, 5.06, 28.06], [2.41, 7.24, 27.92], [0.01, 12.17, 7.73], [2.08, 13.31, 7.08], [2.08, 14.69, 9.17], [0.01, 16.14, 9.34], [0.0, 11.77, 11.41], [2.08, 13.23, 11.31], [2.07, 14.66, 13.42], [0.0, 16.12, 13.42], [0.0, 11.72, 15.49], [2.07, 13.19, 15.49], [2.07, 14.66, 17.56], [0.0, 16.12, 17.56], [0.0, 11.72, 19.64], [2.07, 13.19, 19.64], [2.07, 14.66, 21.71], [0.0, 16.12, 21.71], [4.1, 11.8, 23.74], [2.03, 13.28, 23.92], [1.88, 14.74, 26.01], [3.98, 16.25, 25.93], [3.08, 10.77, 27.9], [0.99, 13.62, 28.39], [2.83, 10.67, 40.83], [0.76, 13.66, 40.92], [2.83, 12.92, 39.7], [0.76, 11.54, 39.7], [0.76, 13.74, 38.43], [2.83, 10.82, 38.41], [0.76, 11.52, 37.13], [2.83, 12.93, 37.11], [2.83, 10.71, 35.84], [0.76, 13.62, 35.84], [2.85, 12.93, 34.6], [0.77, 11.5, 34.58], [0.78, 13.73, 33.32], [2.86, 10.82, 33.31], [0.82, 11.53, 32.08], [2.88, 12.95, 32.06], [2.92, 10.82, 30.77], [0.81, 13.59, 30.78], [2.99, 13.09, 29.33], [0.94, 11.58, 29.46], [2.83, 6.28, 40.83], [0.76, 9.26, 40.92], [2.83, 8.52, 39.7], [0.76, 7.14, 39.7], [0.76, 9.35, 38.43], [2.83, 6.43, 38.41], [0.76, 7.12, 37.13], [2.83, 8.53, 37.11], [2.83, 6.31, 35.84], [0.76, 9.22, 35.84], [2.84, 8.53, 34.57], [0.76, 7.11, 34.54], [0.78, 9.33, 33.25], [2.82, 6.45, 33.25], [0.75, 7.14, 31.98], [2.86, 8.57, 31.98], [2.82, 6.31, 30.7], [0.81, 9.33, 30.67], [2.91, 8.59, 29.54], [0.83, 7.18, 29.51], [2.83, 1.88, 40.83], [0.76, 4.87, 40.92], [2.83, 4.13, 39.7], [0.76, 2.74, 39.7], [0.76, 4.95, 38.43], [2.83, 2.03, 38.41], [0.76, 2.72, 37.13], [2.83, 4.14, 37.11], [2.83, 1.92, 35.84], [0.76, 4.83, 35.84], [2.82, 4.15, 34.56], [0.75, 2.73, 34.54], [0.74, 4.94, 33.23], [2.81, 2.05, 33.28], [0.71, 2.69, 31.95], [2.79, 4.13, 31.98], [2.76, 1.83, 30.75], [0.7, 4.81, 30.66], [2.72, 4.01, 29.54], [0.67, 2.54, 29.37], [2.83, 15.07, 40.83], [0.76, 0.47, 40.92], [2.83, 17.32, 39.7], [0.76, 15.93, 39.7], [0.76, 0.55, 38.43], [2.83, 15.22, 38.41], [0.76, 15.91, 37.13], [2.83, 17.32, 37.11], [2.83, 15.11, 35.84], [0.76, 0.43, 35.84], [2.83, 17.34, 34.59], [0.76, 15.93, 34.58], [0.74, 0.56, 33.27], [2.85, 15.22, 33.34], [0.77, 15.89, 32.08], [2.81, 17.32, 32.07], [2.86, 15.15, 30.83], [0.69, 0.28, 30.66], [2.75, 17.19, 29.53], [0.77, 15.59, 29.44]], "relaxed_positions_A": [[0.01, 0.44, 7.73], [2.08, 1.59, 7.08], [2.08, 2.96, 9.17], [0.01, 4.42, 9.34], [0.0, 0.05, 11.41], [2.08, 1.51, 11.31], [2.07, 2.93, 13.42], [0.0, 4.4, 13.42], [0.0, 0.0, 15.49], [2.07, 1.47, 15.49], [2.07, 2.93, 17.56], [0.0, 4.4, 17.56], [0.0, 0.0, 19.64], [2.07, 1.47, 19.64], [2.07, 2.93, 21.71], [0.0, 4.4, 21.71], [0.01, 17.54, 23.77], [2.08, 1.41, 23.74], [2.42, 2.95, 25.68], [0.34, 4.38, 25.69], [0.62, 0.05, 27.92], [2.7, 2.24, 28.21], [0.01, 6.3, 7.73], [2.08, 7.45, 7.08], [2.08, 8.83, 9.17], [0.01, 10.28, 9.34], [0.0, 5.91, 11.41], [2.08, 7.37, 11.31], [2.07, 8.79, 13.42], [0.0, 10.26, 13.42], [0.0, 5.86, 15.49], [2.07, 7.33, 15.49], [2.07, 8.79, 17.56], [0.0, 10.26, 17.56], [0.0, 5.86, 19.64], [2.07, 7.33, 19.64], [2.07, 8.79, 21.71], [0.0, 10.26, 21.71], [0.02, 5.91, 23.72], [2.09, 7.3, 23.73], [1.89, 8.65, 25.86], [4.0, 10.13, 25.66], [0.52, 5.06, 28.09], [2.45, 7.24, 27.93], [0.01, 12.17, 7.73], [2.08, 13.31, 7.08], [2.08, 14.69, 9.17], [0.01, 16.14, 9.34], [0.0, 11.77, 11.41], [2.08, 13.23, 11.31], [2.07, 14.66, 13.42], [0.0, 16.12, 13.42], [0.0, 11.72, 15.49], [2.07, 13.19, 15.49], [2.07, 14.66, 17.56], [0.0, 16.12, 17.56], [0.0, 11.72, 19.64], [2.07, 13.19, 19.64], [2.07, 14.66, 21.71], [0.0, 16.12, 21.71], [4.09, 11.8, 23.75], [2.02, 13.28, 23.9], [1.85, 14.72, 26.04], [3.94, 16.23, 25.89], [3.16, 10.75, 27.93], [1.04, 13.61, 28.38], [2.83, 10.67, 40.86], [0.75, 13.66, 40.96], [2.82, 12.92, 39.74], [0.75, 11.54, 39.74], [0.75, 13.74, 38.46], [2.82, 10.83, 38.44], [0.75, 11.52, 37.16], [2.83, 12.93, 37.14], [2.83, 10.71, 35.88], [0.75, 13.62, 35.88], [2.84, 12.92, 34.62], [0.77, 11.51, 34.61], [0.78, 13.74, 33.35], [2.87, 10.83, 33.33], [0.83, 11.54, 32.11], [2.89, 12.96, 32.09], [2.95, 10.85, 30.78], [0.83, 13.6, 30.82], [3.04, 13.12, 29.32], [0.99, 11.61, 29.46], [2.83, 6.28, 40.86], [0.75, 9.26, 40.96], [2.82, 8.52, 39.74], [0.75, 7.14, 39.74], [0.75, 9.35, 38.46], [2.82, 6.43, 38.44], [0.75, 7.12, 37.16], [2.83, 8.53, 37.14], [2.83, 6.31, 35.88], [0.75, 9.23, 35.88], [2.84, 8.54, 34.58], [0.75, 7.12, 34.57], [0.78, 9.34, 33.28], [2.81, 6.46, 33.27], [0.75, 7.15, 32.0], [2.86, 8.59, 31.98], [2.82, 6.33, 30.72], [0.81, 9.32, 30.68], [2.86, 8.63, 29.53], [0.82, 7.18, 29.52], [2.83, 1.88, 40.86], [0.75, 4.87, 40.96], [2.82, 4.13, 39.74], [0.75, 2.75, 39.74], [0.75, 4.95, 38.46], [2.82, 2.03, 38.44], [0.75, 2.72, 37.16], [2.83, 4.14, 37.14], [2.83, 1.92, 35.88], [0.75, 4.83, 35.88], [2.81, 4.15, 34.58], [0.74, 2.74, 34.57], [0.73, 4.96, 33.26], [2.8, 2.05, 33.31], [0.71, 2.7, 31.98], [2.79, 4.15, 32.01], [2.76, 1.83, 30.8], [0.7, 4.78, 30.67], [2.72, 4.02, 29.54], [0.68, 2.52, 29.39], [2.83, 15.07, 40.86], [0.75, 0.47, 40.96], [2.82, 17.32, 39.74], [0.75, 15.94, 39.74], [0.75, 0.55, 38.46], [2.82, 15.22, 38.44], [0.75, 15.91, 37.16], [2.83, 17.33, 37.14], [2.83, 15.11, 35.88], [0.75, 0.43, 35.88], [2.82, 17.34, 34.61], [0.76, 15.93, 34.61], [0.73, 0.58, 33.29], [2.84, 15.22, 33.36], [0.76, 15.9, 32.11], [2.8, 17.31, 32.11], [2.86, 15.16, 30.84], [0.68, 0.23, 30.66], [2.72, 17.21, 29.54], [0.76, 15.57, 29.41]], "largest_force_eV_per_A": 0.031}, "notes_on_the_results": {"known_limit": "The crystals have begun to react or mix, which the values include, where atoms have lost at least half of their shortest bonds to their own crystal and are bonded to the other: 1 Cd of CdS (from S to Ni) and 1 S of CdS (from Cd to Ni). Against measurements of liquid metals on crystals with a gap, this method's works of separation did worse than predicting no change. They are those of ideal, clean faces, and can be many times the measured ones, above all on diamond, SiC and nitrides. Our DFT code often warns that a k-mesh, which is shifted off Γ, lacks the crystal's symmetry. For 107 bulk crystals with that warning, the HSE06 gaps were within 0.1 eV of VASP's. Its effect on the slabs is untested.", "warnings": ["The Fermi level has reached r²SCAN's own conduction band, whose carriers hold it back, so the barriers are less sure. The edges are read just behind the relaxed atoms.", "The joined cell has rearranged, moving an atom of Cd in CdS by 1.4 Å, and another search could end elsewhere."]}, "run_times": ["structure search with the learned potential PET-MAD and D3 (146 atoms): 283 s on 16 vCPUs (AMD EPYC).", "r²SCAN+rVV10 potentials and edges of a bulk crystal in our DFT code (2 atoms): 13 s on 16 vCPUs (Intel Xeon).", "HSE06 band edges of a bulk crystal in our DFT code (2 atoms): 7 s on 16 vCPUs (Intel Xeon).", "r²SCAN+rVV10 relaxation of a slab in our DFT code, 7 runs (66 to 146 atoms): 32 to 1,389 s each on 16 vCPUs (AMD EPYC, Intel Xeon).", "r²SCAN+rVV10 single point of a slab in our DFT code, 7 runs (66 to 146 atoms): 46 to 608 s each on 16 vCPUs (AMD EPYC, Intel Xeon)."]}